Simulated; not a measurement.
{"reaction": "WCp2 + SiH4 → WH(SiH3)Cp2", "what": "Oxidative addition in the gas: the metal inserts into the Si–H bond of SiH4.", "abbreviations": {"Cp": "cyclopentadienyl, C5H5"}, "about": "One reaction of two uncharged molecules in the gas. The first is a precursor for atomic layer or chemical vapour deposition, a fragment of one or the product of its earlier exchanges, and the other a co-reactant, etchant, by-product or radical that it may meet. Such reactions run where doses overlap, and are only analogues of those on a surface. The reaction was listed by rule, so the same pair may react faster in another way, and its molecules may never have been made. Each is taken as a monomer, though some, such as BH3 and many of Al's, dimerise. Formulas show which atoms are joined, and no multiple bonds.", "method": {"program": "PySCF 2.15.1, in Gaussian basis sets with density fitting. Elements beyond Kr have scalar-relativistic core potentials, and lighter ones no relativity.", "search": "The learned potential OrbMol-v2 searched each molecule's shapes, conformers and spins. It sought the path from random guesses with the bonds half made, and by drawing the free molecules together, and followed each saddle down on both sides. Isomers of one complex are taken to interconvert freely.", "structures": "The lowest few forms of each molecule and the lowest path's saddles were relaxed in ωB97X-D3(BJ), in def2-TZVP with def2-SVP on C and H. So were that path's intermediates, and the reactants' complex and the deepest one where the potential binds them by over 34 kJ/mol, in one whole spin. That functional also gave the harmonic vibrations (by finite differences), the dipoles, the Mayer bond orders and the Hirshfeld charges, whose free atoms are spherical, spin-restricted Hartree–Fock ones.", "energies": "Single points on those structures in def2-TZVPD, with no counterpoise correction. ωB97M-V is the main method, and each molecule has the spin that is lowest in it. Open shells are unrestricted, and so is a singlet saddle, pair's complex or molecule with a partly filled d shell, where ωB97X-D3(BJ) finds that lower. Those states were tested for stability only in that functional, from which the others start. The d⁰ molecules of Cr, Ru and Os were tested too, unless a doubt says otherwise, but are taken as open shells only where all four functionals prefer that by 8 kJ/mol or more, since exact exchange favours it. Other singlet molecules are restricted and untested. r²SCAN has no exact exchange, and usually puts barriers too low. Spin–orbit coupling is left out, but for the levels of free O, OH and halogen atoms, which are from separate first-order PBE0 runs in our DFT code.", "thermal_terms": "Ideal gases at 1 bar, of rigid rotors with unscaled harmonic vibrations, each in one conformer. The entropy of modes under about 100 cm⁻¹ is damped by Grimme's formula. All the methods share these terms.", "rates": "Transition-state theory from the free reactants over each saddle, with Eckart's tunnelling. That is in series with their meeting, as hard spheres 5 Å across, and with the products' parting, by detailed balance with such a meeting (or for a single product, with its falling apart at kT/h). They're forward rates, in the limit of high pressure, with any complex in a steady state. An error of 10 kJ/mol changes one eightfold at 300 °C. The shared entropies' error can be tenfold too, and isn't in the spread."}, "known_errors": ["Against measurements on small molecules, ωB97M-V missed three of our five marks. Its reaction enthalpies are off by 7 kJ/mol on average (8%) in 27 cases with no transition metal, which passed, and by 20 (24%) in 14 with one, which missed. Its 16 rates of abstraction are off threefold on average, which passed. Its 12 other rates are off twentyfold, and their changes between like cases by 106%, which missed. The worst are its only two of transition metals: Ti(NMe2)4 with NH3 is ten million times too slow, for no known reason, and Fe(CO)4 with H2, which changes spin, 20,000 times too fast. Its 20 activation energies are off by 7 kJ/mol (42%), which missed. In that order CCSD(T), which lacks that Ti case, is off by 6%, 16%, elevenfold, eightfold and 21%. Four more cases have no calculated rate. Nearly all the rates are of silanes and germanes, and none is of Mo, W, Ru, Rh or Ir, nor of an exchange between centres, a silylation, an addition to an oxo or a transfer of O.", "In 47 random cases with a rate, most of them small, a separate search from other random starts gave one over ten times higher in 1 (2%), by 300,000 times, and over ten times lower in 2.", "DFT refines only the potential's lowest saddle for a stage, unless that fails. "], "molecules": {"WCp2": {"spin": "triplet", "other_spins_over_it_kJ_mol": {"singlet, as one determinant that mixes spins (⟨S²⟩ is 0.99 in ωB97M-V), so the pure spin's gap can be twice this": {"ωB97M-V": 17.7, "PW6B95-D3(BJ)": 16.2, "PBE0-D3(BJ)": 18.0, "r²SCAN-D4": 18.8}}, "charges_e": ["W +0.20"], "dipole_D": 0.37, "symmetry_number": 10}, "SiH4": {"spin": "singlet", "reacting_bonds": ["Si–H 1.48 Å, order 0.96"], "charges_e": ["Si +0.29"], "dipole_D": 0.0, "symmetry_number": 12}, "WH(SiH3)Cp2": {"spin": "singlet", "reacting_bonds": ["W–Si 2.52 Å, order 0.95", "W–H 1.71 Å, order 0.84"], "charges_e": ["W +0.15"], "dipole_D": 3.85, "symmetry_number": 1}}, "the_parted_bond_in_the_product": "Si–H 2.50 Å, order 0.03", "reaction_enthalpy_at_298_K_kJ_mol": {"ωB97M-V": -183.9, "PW6B95-D3(BJ)": -196.8, "PBE0-D3(BJ)": -194.8, "r²SCAN-D4": -183.4, "range": "13.4 kJ/mol, 7% of their mean size", "signs": "agree"}, "of_which_zero_point_kJ_mol": 15.9, "reaction_entropy_at_298_K_J_mol_K": -161.8, "ωB97M-V_reaction_free_energy_at_1_bar_kJ_mol": {"100 °C": -123.7, "200 °C": -107.8, "300 °C": -92.0, "400 °C": -76.5}, "paths": [{"whole_spin": "singlet", "tries": 76, "path": "The lowest found. A lower one may exist.", "stages": [{"saddle_between": "the reactants' complex and the product, by descents in DFT", "imaginary_mode_cm-1": "282i", "enthalpy_over_the_free_reactants_at_298_K_kJ_mol": {"ωB97M-V": 29.9, "PW6B95-D3(BJ)": 19.2, "PBE0-D3(BJ)": 22.6, "r²SCAN-D4": 26.8, "range": "10.7 kJ/mol, 43% of their mean size", "signs": "agree"}, "of_which_zero_point_kJ_mol": 3.1, "entropy_at_298_K_J_mol_K": -127.4, "parting": ["Si–H 1.50 Å, order 0.85"], "forming": ["W–Si 3.57 Å, order 0.12", "W–H 2.47 Å, order 0.09"], "charge_on_the_first_reactants_atoms_e": 0.02, "spin_on_them": 0.07, "structure_Å": "W 0.00 0.00 0.00; C -1.84 -0.71 1.03; H -2.63 -0.06 1.40; C -1.81 -1.38 -0.24; H -2.56 -1.30 -1.02; C -0.65 -2.22 -0.26; H -0.34 -2.85 -1.10; C 0.05 -2.08 0.97; H 0.96 -2.61 1.25; C -0.68 -1.15 1.78; H -0.43 -0.86 2.80; C 0.97 1.60 1.21; H 1.02 1.57 2.29; C 1.98 1.12 0.30; H 2.92 0.65 0.57; C 1.54 1.41 -1.02; H 2.09 1.16 -1.93; C 0.27 2.06 -0.96; H -0.30 2.43 -1.80; C -0.10 2.18 0.43; H -0.97 2.70 0.82; Si -0.33 -0.54 -3.51; H -0.46 0.91 -3.79; H -1.68 -1.14 -3.36; H 0.50 -0.78 -2.29; H 0.34 -1.18 -4.68"}]}, {"whole_spin": "triplet", "tries": 160, "path": "The lowest found. A lower one may exist.", "stages": [{"saddle_between": "the reactants' complex and an intermediate with both the old and the new bonds, by descents in DFT", "imaginary_mode_cm-1": "111i", "enthalpy_over_the_free_reactants_at_298_K_kJ_mol": {"ωB97M-V": 43.0, "PW6B95-D3(BJ)": 28.9, "PBE0-D3(BJ)": 29.9, "r²SCAN-D4": 33.8, "range": "14.1 kJ/mol, 42% of their mean size", "signs": "agree"}, "of_which_zero_point_kJ_mol": 7.9, "entropy_at_298_K_J_mol_K": -145.7, "parting": ["Si–H 1.54 Å, order 0.76"], "forming": ["W–Si 2.89 Å, order 0.33", "W–H 2.21 Å, order 0.15"], "charge_on_the_first_reactants_atoms_e": 0.18, "spin_on_them": 1.8, "structure_Å": "W 0.00 0.00 0.00; C 0.20 -2.14 0.81; H 1.12 -2.52 1.25; C -0.16 -2.23 -0.56; H 0.45 -2.66 -1.36; C -1.45 -1.64 -0.72; H -1.99 -1.54 -1.66; C -1.90 -1.19 0.56; H -2.87 -0.74 0.77; C -0.88 -1.50 1.51; H -0.95 -1.41 2.60; C 0.29 1.39 -1.81; H -0.35 1.34 -2.69; C 1.50 0.67 -1.62; H 1.94 -0.05 -2.32; C 2.03 1.01 -0.35; H 2.96 0.63 0.09; C 1.16 1.98 0.25; H 1.36 2.53 1.17; C 0.08 2.21 -0.66; H -0.74 2.92 -0.53; Si -0.52 1.23 2.56; H -1.52 0.71 3.55; H -0.36 2.69 2.82; H -1.34 1.23 1.25; H 0.77 0.64 3.02"}]}], "rates": {"whole_spin": "singlet", "°C": [100, 200, 300, 400], "log10_rate_constant_cm3_per_molecule_and_s": {"ωB97M-V": [-17.3, -16.3, -15.6, -15.1], "PW6B95-D3(BJ)": [-15.8, -15.1, -14.6, -14.2], "PBE0-D3(BJ)": [-16.3, -15.5, -14.9, -14.5], "r²SCAN-D4": [-16.9, -15.9, -15.3, -14.8], "range": [1.5, 1.2, 1.0, 0.9]}, "ωB97M-V_log10_chance_per_collision": [-7.9, -7.0, -6.3, -5.8], "ωB97M-V_limited_at_300_°C_by": "a saddle", "ωB97M-V_tunnelling_factor_at_the_highest_saddle": [1.1, 1.0, 1.0, 1.0]}, "doubts": ["A single product has to lose its energy in collisions, so at a reactor's low pressure the rate can be far lower, or the product may fall apart in another way.", "An open 5d shell has strong spin–orbit coupling, which is left out, and can move these energies by tens of kJ/mol.", "Some of these results are doubtful; see the notes after them."], "notes_on_the_results": {"doubts": ["The singlet saddle mixes spins (⟨S²⟩ is 0.87 in ωB97M-V, for 0), so one determinant describes it poorly, and nothing was projected out.", "In DFT the triplet path stops at an intermediate, and the rest of the way wasn't followed, so a higher saddle may have been missed.", "The rate is the singlet path's, which the reactants in their lowest spins can reach only by a change of spin. That crossing wasn't calculated, and can make it far slower.", "The triplet path, which the reactants enter with no crossing, gives a log10 rate constant of -17.5 at 300 °C in ωB97M-V, which is what would remain if they never crossed on the way in."]}, "run_times": ["search over shapes, conformers and spins, with the learned potential OrbMol-v2, 2 runs (5 to 21 atoms): 13 to 312 s each on 4 vCPUs (AMD EPYC, Intel Xeon).", "ωB97X-D3(BJ) relaxations and vibrations, and single points in four functionals, in PySCF, 2 runs (21 to 26 atoms): 4,725 to 5,001 s each on 8 vCPUs (AMD EPYC).", "ωB97X-D3(BJ) relaxations and vibrations, and single points in four functionals, in PySCF (5 atoms): 24 s on 4 vCPUs (AMD EPYC).", "search over shapes, conformers and spins, with the learned potential OrbMol-v2 (26 atoms): 248 s on 16 vCPUs (AMD EPYC).", "search for a reaction's path, with the learned potential OrbMol-v2, 3 runs (26 atoms): 946 to 1,787 s each on 16 vCPUs (AMD EPYC, Intel Xeon).", "ωB97X-D3(BJ) single points along a path, and a saddle search from its top, in PySCF (26 atoms): 16,691 s on 8 vCPUs (AMD EPYC).", "ωB97X-D3(BJ) saddle search and vibrations, and single points in four functionals, in PySCF (26 atoms): 13,657 s on 8 vCPUs (AMD EPYC)."]}